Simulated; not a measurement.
{"material": "amorphous Si₇₆La₁₈Y₆ oxide", "family": "silicate, aluminate and oxynitride glasses", "design": {"Al": 0, "Mg": 0, "Sr": 0, "La": 18, "Y": 6, "Sc": 0, "Ta": 0, "Ti": 0, "nitrogen": 0}, "nominal_atomic_percent": {"Si": 26.39, "La": 6.25, "Y": 2.08, "O": 65.28}, "method": "One small cell of this glass, which a learned potential quenched from the melt. r²SCAN in the DFT code relaxed the atoms without spin, in a cell whose volume the potential had set, and HSE06 was run on the result. A gap lies between a cell's highest filled and lowest empty levels at Γ, so tail and defect states count. The formation energy is from the elements' crystals and O₂ and N₂ molecules, with no correction. The quench is many orders of magnitude faster than any real melt's, and the glass has no hydrogen or pores, so a deposited film may be denser or lighter. This composition may crystallise or unmix when it is really melted.", "check_against_measurements": "None of these values has been checked against measurements.", "atoms_in_the_cell": {"La": 6, "O": 54, "Si": 21, "Y": 2}, "shows_crystalline_order": false, "formation_energy_ev_per_atom": -3.155, "r2scan_gap_ev": 4.356, "hse06_gap_ev": 5.705, "relaxation": {"converged": true, "steps": 7, "energy_change_ev": -0.13, "largest_force_left_ev_per_angstrom": 0.051}, "structure_from_the_learned_potential": {"cubic_cell_side_angstrom": 10.77, "positions_angstrom": {"La": [[8.285, 7.528, 3.167], [3.72, 9.929, 0.709], [3.268, 10.023, 4.987], [5.388, 9.51, 8.161], [10.731, 5.184, 5.319], [7.551, 5.808, 7.53]], "O": [[8.646, 4.217, 6.059], [3.742, 7.486, 9.422], [6.607, 4.19, 8.736], [1.014, 1.318, 6.339], [10.164, 7.518, 4.754], [3.425, 5.946, 2.312], [1.351, 7.168, 8.757], [4.568, 2.661, 9.604], [10.572, 1.103, 10.407], [8.598, 9.84, 0.15], [3.128, 8.727, 7.265], [5.083, 5.849, 5.806], [9.859, 6.243, 7.557], [0.071, 8.611, 7.103], [4.83, 5.201, 10.363], [9.034, 5.262, 3.251], [2.539, 3.384, 2.372], [4.139, 1.184, 1.95], [0.444, 9.551, 0.49], [6.244, 7.24, 9.162], [2.983, 5.996, 7.191], [10.48, 2.642, 8.309], [4.887, 3.929, 3.35], [8.714, 1.515, 5.833], [2.171, 1.098, 3.725], [1.838, 0.969, 1.127], [4.819, 1.323, 4.795], [2.795, 5.036, 4.618], [7.295, 7.055, 5.439], [3.657, 0.136, 9.411], [8.875, 3.191, 1.484], [4.012, 3.535, 6.384], [6.458, 2.792, 6.157], [9.348, 9.977, 5.557], [7.089, 10.405, 7.019], [4.985, 7.476, 0.875], [4.545, 1.222, 7.361], [0.999, 9.619, 4.805], [9.549, 7.626, 1.324], [7.79, 2.952, 3.865], [7.29, 1.077, 1.314], [6.453, 3.322, 0.503], [9.793, 8.078, 9.478], [5.947, 10.04, 10.664], [5.603, 6.997, 3.455], [9.359, 0.305, 8.117], [8.327, 2.116, 9.811], [7.033, 9.423, 2.312], [10.368, 3.135, 3.826], [5.111, 8.591, 5.58], [3.61, 8.64, 2.787], [1.224, 3.955, 6.65], [10.294, 0.521, 2.334], [2.279, 2.262, 8.456]], "Si": [[0.3, 0.363, 0.963], [9.086, 3.685, 3.023], [2.786, 7.384, 8.059], [10.575, 8.852, 5.543], [9.799, 8.715, 0.198], [1.078, 2.535, 7.374], [5.62, 3.837, 9.927], [7.205, 10.188, 0.922], [9.701, 1.522, 9.139], [3.435, 4.543, 3.14], [3.648, 5.067, 6.036], [5.728, 7.201, 5.105], [2.65, 1.744, 2.347], [8.57, 0.111, 6.715], [7.924, 2.905, 5.537], [4.371, 7.262, 2.396], [4.943, 2.228, 6.121], [5.047, 6.784, 10.144], [3.693, 1.602, 8.754], [10.625, 7.479, 8.244], [7.824, 2.427, 0.525]], "Y": [[5.82, 2.101, 2.955], [0.049, 1.006, 4.425]]}}, "structure_relaxed_by_dft": {"cubic_cell_side_angstrom": 10.77, "positions_angstrom": {"La": [[8.299, 7.529, 3.166], [3.696, 9.932, 0.707], [3.199, 10.057, 5.104], [5.414, 9.496, 8.182], [10.719, 5.174, 5.319], [7.579, 5.833, 7.548]], "O": [[8.639, 4.219, 6.071], [3.756, 7.511, 9.443], [6.563, 4.206, 8.708], [1.088, 1.223, 6.334], [10.136, 7.511, 4.76], [3.474, 5.943, 2.319], [1.357, 7.133, 8.795], [4.551, 2.654, 9.623], [10.579, 1.16, 10.404], [8.581, 9.86, 0.081], [3.103, 8.743, 7.312], [5.123, 5.872, 5.811], [9.897, 6.216, 7.544], [0.144, 8.575, 7.101], [4.824, 5.205, 10.379], [8.992, 5.238, 3.259], [2.543, 3.383, 2.422], [4.129, 1.195, 1.966], [0.417, 9.573, 0.437], [6.246, 7.242, 9.172], [3.01, 6.026, 7.183], [10.47, 2.604, 8.225], [4.931, 3.925, 3.325], [8.755, 1.527, 5.876], [2.138, 1.07, 3.711], [1.834, 0.96, 1.123], [4.798, 1.365, 4.796], [2.849, 5.053, 4.62], [7.284, 7.176, 5.526], [3.652, 0.13, 9.396], [8.846, 3.172, 1.501], [4.046, 3.568, 6.408], [6.475, 2.765, 6.196], [9.366, 9.97, 5.597], [7.082, 10.403, 6.98], [5.016, 7.483, 0.888], [4.522, 1.23, 7.348], [0.984, 9.59, 4.776], [9.503, 7.672, 1.298], [7.786, 2.908, 3.894], [7.274, 1.072, 1.266], [6.456, 3.334, 0.477], [9.767, 8.046, 9.45], [5.931, 10.032, 10.635], [5.632, 7.028, 3.476], [9.327, 0.279, 8.151], [8.338, 2.159, 9.782], [7.052, 9.419, 2.271], [10.362, 3.123, 3.835], [5.029, 8.605, 5.579], [3.623, 8.646, 2.773], [1.217, 3.884, 6.571], [10.272, 0.515, 2.314], [2.269, 2.263, 8.454]], "Si": [[0.284, 0.368, 0.95], [9.069, 3.666, 3.037], [2.786, 7.384, 8.093], [10.575, 8.828, 5.552], [9.774, 8.73, 0.157], [1.09, 2.481, 7.333], [5.605, 3.847, 9.913], [7.201, 10.177, 0.883], [9.702, 1.528, 9.125], [3.473, 4.539, 3.145], [3.694, 5.101, 6.039], [5.732, 7.248, 5.13], [2.629, 1.741, 2.353], [8.566, 0.107, 6.729], [7.936, 2.898, 5.562], [4.4, 7.28, 2.414], [4.95, 2.252, 6.132], [5.049, 6.786, 10.157], [3.681, 1.603, 8.755], [10.646, 7.452, 8.241], [7.817, 2.427, 0.501]], "Y": [[5.826, 2.078, 2.952], [0.032, 0.969, 4.415]]}}, "run_times": ["a learned potential's quench at 7 K/ps in LAMMPS, 4 melts to a run, 4 runs (398 to 400 atoms): 4,195 to 4,269 s each on 4 vCPUs (AMD EPYC).", "a learned potential's quench of 6 small cells in LAMMPS (78 atoms): 276 s on 4 vCPUs (AMD EPYC).", "r²SCAN relaxation, 6 runs (78 to 83 atoms): 32 to 57 s each on 16 vCPUs (AMD EPYC, Intel Xeon).", "r²SCAN single point, 6 runs (78 to 83 atoms): 6 to 10 s each on 16 vCPUs (AMD EPYC, Intel Xeon).", "HSE06 single point, 6 runs (78 to 83 atoms): 13 to 20 s each on 16 vCPUs (AMD EPYC, Intel Xeon)."]}